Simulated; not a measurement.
{"formula": "Ac2Rh2I", "space_group": "P-6m2", "property": "orbital make-up of the electronic states", "method": {"name": "r²SCAN+rVV10, with Löwdin's projections of the states", "program": "our DFT code", "known_error": "In our tests on 61 crystals, our DFT code and VASP agreed within 0.05 eV on a centre and 1 point on a share nine times in ten, but another choice of orbitals often changes a share by 10 to 60% of itself, and typically moves a centre by 0.1 eV, or by 0.3 for an early metal's d and 0.7 for a metal's p."}, "notes": ["Our DFT code projects the states on free atoms' orbitals, made orthogonal by Löwdin's method, and our own script averages over energy, so counts and shares are approximate.", "A shell's centre is the mean energy of the middle 80% of its filled states, over all its element's atoms, and its marks are the means around their 10% and 90% points. Its count includes its share of the bonds, so a formally empty shell has one too.", "Energies are from the Fermi level, and states are counted down to −12 eV, or −17 for Ac 6d and I 5p. A shell may have gaps between its marks, so its centre is a mean and needn't be a level. Weight in a distant band can pull a mark far out, and the centre too.", "Densities of states are of both spins, and are converged to about 5%, except beside narrow peaks and in dips. Those at the Fermi level are averaged over about 0.1 eV, so beside a steep edge they take in its tail.", "The rest of the states lies in shells that aren't named, such as most elements' outer s, or in no orbital, as between the atoms. Most metals' empty p shells aren't projected on, so their neighbours' counts and shares take in part of that weight.", "The d shell of Ac is wide enough to take in part of the neighbours' states, so its weight in the filled states and at the Fermi level can be too high.", "The f shell of Ac is empty in the free atom, so its count is mixed in from other states, and its weight in the filled states and at the Fermi level depends much on the projection.", "These states are calculated without spin–orbit coupling, which would split I 5p."], "values": {"filled_shells": {"Ac 6d": {"electrons_per_atom": 2.0, "centre_eV": -2.75, "lower_mark_eV": null, "upper_mark_eV": -0.5}, "Ac 5f": {"electrons_per_atom": 0.3, "centre_eV": -2.86, "lower_mark_eV": -5.1, "upper_mark_eV": -0.9}, "Rh 4d": {"electrons_per_atom": 8.2, "centre_eV": -2.65, "lower_mark_eV": -4.1, "upper_mark_eV": -0.9}, "I 5p": {"electrons_per_atom": 5.2, "centre_eV": -5.09, "lower_mark_eV": -5.8, "upper_mark_eV": -4.0}}, "states_at_the_fermi_level_per_eV_per_atom": 0.6, "mean_states_per_eV_per_atom_in_ranges_from_the_fermi_level": {"−1.5 to 0 eV": 0.72, "−0.3 to 0 eV": 0.42, "0 to 0.3 eV": 0.5, "0 to 1.5 eV": 0.82}, "shares_at_the_fermi_level_percent": {"Ac 6d": 65, "Rh 4d": 16, "Ac 5f": 4, "I 5p": 1, "the rest": 14}, "states_at_the_fermi_level_per_eV_per_atom_of_its_element": {"Ac 6d": 0.98, "Ac 5f": 0.056, "Rh 4d": 0.24, "I 5p": 0.03}}, "structure": {"cell": {"a": 4.374, "c": 9.195}, "sites": [["Ac", "2g", 0, 0, 0.2106], ["Rh", "1c", "1/3", "2/3", 0], ["Rh", "1e", "2/3", "1/3", 0], ["I", "1d", "1/3", "2/3", 0.5]], "relaxed_in": "r²SCAN+rVV10", "starting_structure": "a guess, made by putting other elements into another crystal's structure, and relaxing or resizing it with learned potentials"}, "ground_state": {"method": "r²SCAN+rVV10", "program": "our DFT code", "energy_above_hull_meV_per_atom": 0, "magnetic_order": "none"}, "notes_on_the_results": {"notes": ["Part of Ac 6d lies far down, among the s bands, which pull its lower mark down to −7.6 eV, so that isn't given as a value.", "Within 1.5 eV of the Fermi level the density of states, per eV and atom and averaged over about 0.1 eV, is highest (1.46) at +1.45 eV. Within 1.5 eV of the Fermi level it is lowest (0.14) at −0.35 eV."]}, "run_times": {"this_property": ["Our DFT code, r²SCAN+rVV10 single point with density of states (5 atoms, 324 k-points, 2,023-point k-mesh for the density of states): 83 s on 4 vCPUs (Intel Xeon)."]}}